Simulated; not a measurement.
{"formula": "YNi2Zn4", "space_group": "P4_2/mnm", "property": "Bader charges", "method": {"name": "r²SCAN, with Bader's analysis of the density", "program": "our DFT code", "known_error": "In our tests on over 100 crystals, our DFT code's and VASP's mean charges of an element differed by 0.01 e in the median, and by about 0.3 e at most, in perchlorates, where our DFT code's match a calculation with all the electrons."}, "notes": ["A Bader charge is not an oxidation state: in a salt it's usually smaller, and in an alloy it also counts how the atoms share the space.", "Our own script averages the atoms' charges, and gives any maximum of the density on a bond between two like atoms of a non-metal or metalloid to those atoms.", "Electrons between the atoms, as in an electride, count as an atom's unless the density has a maximum there."], "structure": {"cell": {"a": 7.201, "c": 4.031}, "sites": [["Y", "2a", 0, 0, 0], ["Ni", "4f", 0.2769, 0.2769, 0], ["Zn", "8i", 0.1533, 0.5935, 0]], "relaxed_in": "r²SCAN", "starting_structure": "a guess, made by putting other elements into a known structure and scaling its cell"}, "values": {"mean_charges_e": {"Y": 1.69, "Ni": -0.73, "Zn": -0.06}, "mean_basin_volumes_Å3": {"Y": 15.4, "Ni": 16.1, "Zn": 14.2}}, "ground_state": {"method": "r²SCAN", "program": "our DFT code", "energy_above_hull_meV_per_atom": 44, "magnetic_order": "none"}, "run_times": {"this_property": ["Our DFT code, r²SCAN single point with Bader charges (14 atoms, 400 k-points): 60 s on 4 vCPUs (Intel Xeon)."]}}